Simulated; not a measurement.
{"formula": "Ba2Cu2RhF12", "space_group": "P-1", "property": "effective masses", "method": {"name": "r²SCAN without spin–orbit coupling or phonons, as the bare bands' conductivity masses, averaged over each edge's carriers at 300 K", "program": "The DFT code and BoltzTraP2 26.3.1", "known_error": "Our tests don't cover masses that fail their checks, or that are from a gap under 0.1 eV."}, "notes": ["Carrier masses, by BoltzTraP2 on the DFT code's bands in r²SCAN without spin–orbit coupling, whose gap is 0.05 eV. They are averaged over the carriers in all of a band edge's valleys at 300 K, with one relaxation time. The figures in these notes are only a guide, and aren't given as values.", "Values are capped at 50 mₑ. A heavier mass is only rough, and the interpolation's noise can make it far too light.", "The remaining notes are on the crystal's structure and ground state.", "r²SCAN can choose the wrong magnetic order, or give one to a crystal that really has none."], "caution": "Some of these results are doubtful; see the notes after them.", "values": {"electron_mass_mₑ": null, "hole_mass_mₑ": null}, "structure": {"cell": {"a": 5.308, "b": 6.963, "c": 7.336, "alpha": 64.92, "beta": 70.32, "gamma": 73.11}, "sites": [["Ba", "2i", 0.2123, 0.2952, 0.274], ["Cu", "2i", 0.448, 0.7192, 0.3342], ["Rh", "1a", 0, 0, 0], ["F", "2i", 0.0358, 0.7134, 1.0029], ["F", "2i", 0.0955, 0.8914, 0.2676], ["F", "2i", 0.2419, 0.4608, 0.5518], ["F", "2i", 0.3336, 0.8421, 0.5375], ["F", "2i", 0.3767, 1.0098, 0.852], ["F", "2i", 0.4771, 0.4026, 0.8631]], "relaxed_in": "r²SCAN", "starting_structure": "a guess, made by putting other elements into another crystal's structure, and relaxing or resizing it with learned potentials"}, "ground_state": {"method": "r²SCAN", "program": "dft", "energy_above_hull_meV_per_atom": 0, "magnetic_order": "antiferromagnetic", "kind_of_order_is_decided_in_this_method": false}, "notes_on_the_results": {"notes": ["Electrons: 1.65 mₑ along [11−1], 14.8 at 20° from [1−11] and 7400 at 5° from [1−1−1], with a harmonic mean of 4.47. Their density-of-states mass, with all bands and valleys, is 7.60 mₑ. At the edge's own wavevector, the next band of its spin lies 1.15 eV higher. Among the states within 0.1 eV of the edge, that vertical distance falls to about 0.98 eV.", "Holes: 1.20 mₑ at 10° from [11−1], 11.2 at 11° from [1−11] and 50000 at 5° from [1−1−1], with a harmonic mean of 3.24. Their density-of-states mass, with all bands and valleys, is 7.10 mₑ. At the edge's own wavevector, the next band of its spin lies 0.43 eV lower. Among the states within 0.1 eV of the edge, that vertical distance falls to about 0.29 eV.", "The magnetic cell is twice as large as the crystal's primitive cell. That folds the bands, so the next band can be the same one, brought from another wavevector.", "With a gap under 0.1 eV the masses are unsure, since a slight error in the levels could close it, or change a light mass greatly.", "The remaining notes are on the crystal's structure and ground state.", "The magnetic order is undecided, since the lowest states are too close to rank with confidence.", "A non-collinear magnetic order, of which none was calculated, is likely to be lower.", "Without a U, the gap in r²SCAN of a compound with moments on an open d shell can be several times too narrow."]}, "run_times": {"this_property": ["r²SCAN single point with band energies, 6 runs (34 atoms, 240 k-points, spin-polarised): from 81 s (bands at 2 k-points) to 3.3 min (bands at 301 k-points) on 16 vCPUs (AMD EPYC), summing to 15 min.", "BoltzTraP2, band interpolation and Boltzmann transport (34 atoms, 8 bands, 588 irreducible k-points): 7 s on 4 vCPUs (AMD EPYC).", "Together these used 4.0 vCPU-hours."]}}